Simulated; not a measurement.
{"formula": "Y4Ni4Al", "space_group": "C2/m", "property": "Bader charges", "method": {"name": "r²SCAN, with Bader's analysis of the density", "program": "our DFT code", "known_error": "In our tests on over 100 crystals, our DFT code's and VASP's mean charges of an element differed by 0.01 e in the median, and by about 0.3 e at most, in perchlorates, where our DFT code's match a calculation with all the electrons."}, "notes": ["Sites are numbered by element in the order of the structure's list, and are given only where an element's atoms differ by 0.05 e or more.", "A Bader charge is not an oxidation state: in a salt it's usually smaller, and in an alloy it also counts how the atoms share the space.", "Our own script averages the atoms' charges, and gives any maximum of the density on a bond between two like atoms of a non-metal or metalloid to those atoms.", "Electrons between the atoms, as in an electride, count as an atom's unless the density has a maximum there."], "values": {"mean_charges_e": {"Y": 1.49, "Ni": -1.65, "Al": 0.64}, "charges_of_unlike_sites_e": {"Ni1": -1.55, "Ni2": -1.75}, "mean_basin_volumes_Å3": {"Y": 16.8, "Ni": 23.0, "Al": 14.9}}, "structure": {"cell": {"a": 10.009, "b": 4.017, "c": 9.158, "beta": 108.67}, "sites": [["Y", "4i", 0.1072, 0, 0.3825], ["Y", "4i", 0.2393, 0, 0.8388], ["Ni", "4i", 0.4028, 0, 0.378], ["Ni", "4i", 0.464, 0, 0.1346], ["Al", "2a", 0, 0, 0]], "relaxed_in": "r²SCAN", "starting_structure": "a guess, made by putting other elements into a known structure and scaling its cell"}, "ground_state": {"method": "r²SCAN", "program": "our DFT code", "energy_above_hull_meV_per_atom": 11, "magnetic_order": "none"}, "run_times": {"this_property": ["Our DFT code, r²SCAN single point with Bader charges (9 atoms, 576 k-points): 25 s on 16 vCPUs (Intel Xeon)."]}}